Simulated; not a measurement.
{"formula": "LiRaLaTeO6", "space_group": "F-43m", "property": "effective masses", "method": {"name": "r²SCAN without spin–orbit coupling or phonons, as the bare bands' conductivity masses, averaged over each edge's carriers at 300 K", "program": "The DFT code and BoltzTraP2 26.3.1", "known_error": "We have no test on bands as narrow as its electrons', whose masses depend strongly on the functional, and whose real carriers often hop as small polarons, while in our tests the holes' masses of nine semiconductors were 13% off HSE06's."}, "notes": ["The distance to the next band is the least at one k-point, among the states within 0.1 eV of the edge.", "A density-of-states mass gives the effective density of states at 300 K, and can lie under the conductivity mass where a band isn't parabolic.", "Spin–orbit coupling on its heavy atoms can change the masses markedly.", "The remaining notes are on the crystal's structure and ground state.", "Nearly all the compounds of Ra from which the hull is built are copies of like elements' compounds, so a missing competing phase is likelier than usual.", "The gap in r²SCAN is typically 20 to 30% too narrow, by our tests."], "caution": "Some of these results are doubtful; see the notes after them.", "values": {"electron_mass_mₑ": 39, "electron_density_of_states_mass_mₑ": 12, "effective_density_of_conduction_states_at_300_K_per_cm3": 1.1e+21, "conduction_bottom_at": "Γ", "distance_to_the_next_conduction_band_eV": 0.0, "hole_mass_mₑ": 2.8, "hole_density_of_states_mass_mₑ": 11, "effective_density_of_valence_states_at_300_K_per_cm3": 9.2e+20, "valence_top_at": "Γ", "distance_to_the_next_valence_band_eV": 0.0}, "structure": {"cell": {"a": 8.091}, "sites": [["Li", "4a", 0, 0, 0], ["Ra", "4c", 0.25, 0.25, 0.25], ["La", "4d", 0.75, 0.75, 0.75], ["Te", "4b", 0.5, 0.5, 0.5], ["O", "24f", 0.2621, 0, 0]], "relaxed_in": "r²SCAN", "starting_structure": "a guess, made by putting other elements into another crystal's structure, with its cell estimated from like compounds, by learned potentials and a fit to DFT's volumes"}, "ground_state": {"method": "r²SCAN", "program": "dft", "energy_above_hull_meV_per_atom": 49, "magnetic_order": "none"}, "notes_on_the_results": {"notes": ["Three bands meet at the valence top, to within 5 meV.", "With spin–orbit coupling the conduction bottom is at W, so the electrons' masses may differ from these."]}, "run_times": {"this_property": ["r²SCAN single point with band energies, 3 runs (10 atoms, 4×4×4 k-mesh): from 5 s (bands at 1 k-point) to 15 s (bands at 110 k-points) on 4 vCPUs (AMD EPYC), summing to 26 s.", "r²SCAN single point with band energies, 3 runs (10 atoms, 4×4×4 k-mesh): from 17 s (bands at 248 k-points) to 27 s (bands at 320 k-points) on 16 vCPUs (Intel Xeon), summing to 65 s.", "BoltzTraP2, band interpolation and Boltzmann transport (10 atoms, 13 bands, 350 irreducible k-points): 8 s on 4 vCPUs (AMD EPYC).", "Together these used 20 vCPU-minutes."]}}